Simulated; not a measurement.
{"material": "amorphous Si₆₇Y₂₆Ti₇ oxide", "family": "silicate, aluminate and oxynitride glasses", "design": {"Al": 0, "Mg": 0, "Sr": 0, "La": 0, "Y": 26, "Sc": 0, "Ta": 0, "Ti": 7, "nitrogen": 0}, "nominal_atomic_percent": {"Si": 23.34, "Y": 9.06, "Ti": 2.44, "O": 65.16}, "method": "One small cell of this glass, which a learned potential quenched from the melt. r²SCAN in the DFT code relaxed the atoms without spin, in a cell whose volume the potential had set, and HSE06 was run on the result. A gap lies between a cell's highest filled and lowest empty levels at Γ, so tail and defect states count. The formation energy is from the elements' crystals and O₂ and N₂ molecules, with no correction. The quench is many orders of magnitude faster than any real melt's, and the glass has no hydrogen or pores, so a deposited film may be denser or lighter. This composition may crystallise or unmix when it is really melted.", "check_against_measurements": "None of these values has been checked against measurements.", "atoms_in_the_cell": {"O": 52, "Si": 18, "Ti": 2, "Y": 8}, "shows_crystalline_order": false, "formation_energy_ev_per_atom": -3.147, "r2scan_gap_ev": 3.134, "hse06_gap_ev": 4.493, "relaxation": {"converged": true, "steps": 8, "energy_change_ev": -0.153, "largest_force_left_ev_per_angstrom": 0.057}, "structure_from_the_learned_potential": {"cubic_cell_side_angstrom": 10.484, "positions_angstrom": {"O": [[6.344, 5.63, 1.7], [6.452, 4.623, 9.736], [4.899, 3.465, 1.498], [0.278, 5.772, 8.155], [1.114, 2.123, 8.172], [1.399, 9.84, 5.962], [5.454, 2.938, 7.935], [2.132, 7.766, 7.254], [9.11, 7.815, 4.304], [4.482, 7.007, 8.238], [8.572, 5.761, 0.385], [4.978, 1.412, 10.153], [3.468, 6.491, 3.515], [9.801, 1.698, 6.152], [7.95, 0.741, 2.182], [9.818, 2.641, 2.522], [8.207, 2.478, 0.351], [1.494, 7.601, 0.132], [2.611, 4.234, 8.733], [1.613, 5.421, 1.649], [8.216, 10.323, 5.078], [7.247, 3.246, 2.709], [2.113, 8.631, 2.551], [0.405, 9.867, 0.747], [7.697, 8.829, 2.117], [5.454, 10.297, 1.959], [9.164, 5.88, 6.049], [4.606, 9.178, 9.712], [7.092, 1.843, 6.31], [3.147, 2.677, 3.381], [6.693, 7.753, 7.081], [9.949, 8.274, 6.833], [8.786, 3.988, 7.882], [1.908, 2.051, 5.626], [4.454, 8.692, 5.898], [0.914, 9.568, 8.698], [0.994, 6.815, 5.15], [8.392, 0.249, 7.818], [0.43, 3.658, 10.291], [5.411, 4.621, 3.883], [9.61, 8.018, 9.771], [2.004, 0.796, 2.163], [3.21, 4.339, 5.295], [2.613, 2.487, 0.097], [6.933, 10.149, 10.229], [4.628, 6.185, 5.92], [5.519, 0.36, 7.844], [0.533, 4.009, 6.414], [6.454, 7.254, 10.03], [3.996, 6.791, 0.405], [4.491, 1.916, 5.666], [10.452, 9.955, 3.291]], "Si": [[9.82, 4.911, 7.15], [5.46, 0.056, 9.466], [4.847, 7.562, 9.733], [1.141, 9.945, 2.191], [5.999, 4.221, 2.419], [1.006, 8.92, 7.202], [5.149, 7.544, 6.758], [7.007, 5.809, 0.219], [5.557, 1.728, 6.877], [6.955, 10.112, 1.461], [1.624, 3.076, 9.398], [3.22, 2.692, 4.974], [8.418, 0.853, 6.322], [9.95, 7.204, 5.521], [0.69, 2.373, 6.607], [8.375, 2.338, 1.925], [4.211, 5.451, 4.523], [0.501, 8.789, 10.06]], "Ti": [[8.738, 9.434, 3.567], [2.601, 6.904, 1.654]], "Y": [[4.056, 1.392, 1.753], [2.274, 5.667, 7.064], [4.501, 3.654, 9.784], [7.572, 2.742, 8.909], [2.609, 8.426, 4.861], [8.079, 8.676, 8.398], [1.28, 3.097, 1.96], [0.051, 5.837, 10.335]]}}, "structure_relaxed_by_dft": {"cubic_cell_side_angstrom": 10.484, "positions_angstrom": {"O": [[6.34, 5.608, 1.685], [6.393, 4.6, 9.729], [4.9, 3.428, 1.491], [0.31, 5.814, 8.167], [1.004, 2.162, 8.203], [1.413, 9.851, 5.95], [5.406, 2.919, 7.923], [2.163, 7.79, 7.24], [9.119, 7.815, 4.327], [4.466, 6.973, 8.216], [8.535, 5.729, 0.294], [4.951, 1.366, 10.153], [3.483, 6.49, 3.496], [9.797, 1.742, 6.105], [7.924, 0.722, 2.172], [9.806, 2.593, 2.479], [8.173, 2.454, 0.317], [1.52, 7.627, 0.137], [2.573, 4.216, 8.75], [1.62, 5.463, 1.659], [8.196, 10.355, 5.058], [7.254, 3.236, 2.685], [2.085, 8.627, 2.549], [0.428, 9.903, 0.732], [7.709, 8.801, 2.115], [5.441, 10.258, 1.939], [9.148, 5.917, 6.089], [4.578, 9.149, 9.67], [7.107, 1.866, 6.347], [3.168, 2.658, 3.415], [6.69, 7.79, 7.121], [9.99, 8.284, 6.85], [8.852, 4.0, 7.913], [1.932, 2.095, 5.694], [4.465, 8.749, 5.943], [0.959, 9.588, 8.69], [1.016, 6.82, 5.182], [8.463, 0.265, 7.788], [0.422, 3.685, 10.364], [5.412, 4.599, 3.869], [9.645, 8.035, 9.781], [1.986, 0.786, 2.233], [3.253, 4.349, 5.315], [2.563, 2.434, 0.095], [6.919, 10.101, 10.217], [4.655, 6.236, 5.872], [5.586, 0.343, 7.854], [0.537, 4.057, 6.412], [6.416, 7.232, 10.034], [3.975, 6.76, 0.38], [4.506, 1.869, 5.66], [10.41, 9.95, 3.27]], "Si": [[9.841, 4.95, 7.174], [5.454, 0.021, 9.463], [4.826, 7.532, 9.711], [1.118, 9.938, 2.193], [5.998, 4.202, 2.402], [1.039, 8.945, 7.2], [5.158, 7.568, 6.758], [6.972, 5.786, 0.196], [5.566, 1.709, 6.882], [6.951, 10.072, 1.457], [1.575, 3.079, 9.428], [3.248, 2.701, 5.002], [8.433, 0.873, 6.296], [9.974, 7.205, 5.543], [0.667, 2.421, 6.622], [8.345, 2.307, 1.89], [4.236, 5.462, 4.505], [0.538, 8.814, 10.05]], "Ti": [[8.725, 9.406, 3.578], [2.61, 6.919, 1.658]], "Y": [[4.057, 1.358, 1.755], [2.29, 5.692, 7.081], [4.467, 3.591, 9.774], [7.561, 2.774, 8.878], [2.641, 8.45, 4.883], [8.13, 8.705, 8.377], [1.258, 3.054, 1.973], [0.038, 5.874, 10.361]]}}, "run_times": ["a learned potential's quench at 7 K/ps in LAMMPS, 4 melts to a run, 4 runs (399 atoms): 3,159 to 3,366 s each on 4 vCPUs (AMD EPYC).", "a learned potential's quench of 6 small cells in LAMMPS (83 atoms): 234 s on 4 vCPUs (AMD EPYC).", "r²SCAN relaxation, 6 runs (78 to 83 atoms): 34 to 71 s each on 16 vCPUs (AMD EPYC, Intel Xeon).", "r²SCAN single point, 6 runs (78 to 83 atoms): 8 to 26 s each on 16 vCPUs (Intel Xeon).", "HSE06 single point, 6 runs (78 to 83 atoms): 13 to 39 s each on 16 vCPUs (AMD EPYC, Intel Xeon)."]}